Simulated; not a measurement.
{"film": "amorphous In–Zn oxide (In:Zn = 5:1)", "defect": "one added Cl", "series": "Added Cl atoms in amorphous In–Zn oxide (In:Zn = 5:1), from site to site", "method": "Plane-wave PAW DFT in our DFT code, at the one k-point (¼, ¼, ¼) and at the film's own fixed lattice. r²SCAN found the structures, with the middle of a smooth cutoff at 330 eV in the searches and then at 540 eV. HSE06, DD-PBE0 and HISS are single points at those structures, at 510 eV. DD-PBE0 has 1/ε∞ = 0.244 of exact exchange, by the film's calculated ε∞, and HISS is a double range-separated hybrid. An even number of electrons was relaxed without spin, and then tested for a lower magnetic state in r²SCAN, but not in the hybrids. \"HSE06, relaxed\" is no single point, but has each structure converged again in HSE06. At each charge DFT relaxed starting structures about the site. Where a first round of those gave a form of the wanted sort, with an even number of electrons, a learned potential proposed more. The lowest form of that sort was taken, which needn't be the lowest in the cell. Where hops were searched, it then settled, step by step, into any lower minimum that it reaches with its charge kept, either over less than 0.2 eV or, if that minimum is no hop away, by a way no higher than its lowest hop. The film wasn't annealed about it. Only the ion Cl⁻ was searched, between the film's atoms or in the place of an O that it pushes out. The first starts lay within about 3.5 Å of the chosen O, and were followed wherever they relaxed to. A hop moves the defect by over 1.5 Å, or changes which anions are bonded to each other. It keeps its charge all the way, and in r²SCAN has a barrier back of at least 0.15 eV. Ways on which the charge leaves for a band weren't aimed at, and don't count. A move of under 2.5 Å counts only if the ion both loses a metal and gains one. Changing places with an O was hardly searched. A hop may only cross the void that it's in, and leaving that can take several times as much, so the lowest doesn't show how mobile it is. A hop's barrier is r²SCAN's highest saddle over the start, with no zero-point energy or correction for images. Where it has several, those within 0.1 eV of that one were tested too, and some lower ones, as where its prefactor is large. Its rate adds the waiting time over any of them that lengthens the wait by a quarter or more in some method. An untested one may still be the slowest. A rate is along that one way, and counts no time in any minimum but the start. A hop's end may fall further. A single hop may be undone, so these aren't the activation energies of diffusion. Climbing-image nudged elastic bands (NEBs) ran towards the likeliest neighbouring minima. A saddle was sought at each hump, and any that converged was relaxed down both sides, until saddles, or NEBs with no hump, joined the two ends, or a few rounds had run. The lowest hops found are given, with each sort of end in turn. Rates are from harmonic transition-state theory with quantum modes and no thermal expansion, times Skodje and Truhlar's tunnelling factor for a parabolic barrier. A prefactor is one saddle's rate divided by exp(−barrier/kT), so it includes the zero-point energy, which the barrier leaves out. Every method's rate has r²SCAN's prefactor, in which any other mode within 15 cm⁻¹ of zero counts as 15. The modes are the whole cell's, at the lower cutoff. Structures and charges are r²SCAN's. A way that was still unjoined after a few rounds of NEBs was dropped, unless those put it under every joined hop, in which case more were run. In, Ga and Zn count as bonded to O, F or N within 2.65, 2.35 and 2.5 Å, and to Cl within 0.35 more. Two anions are bonded within 2.1 Å, or 2.3 with Cl. A metal's count of O leaves out an added O₂. Its bond to O is broken or made if it passes that length by 0.15 Å on both sides.", "film's_making": "The film is modelled by 7 cubic, periodic and stoichiometric cells of 174 atoms, with no surface and no hydrogen of their own. A learned potential cooled each from a melt, at 30 K/ps from 1,900 to 700 K, at no pressure. Most compositions were cooled more slowly, but those like this one then tend to crystallise. 1 more of this film's cells was dropped for beginning to crystallise. r²SCAN relaxed the cells to zero pressure, though a cube keeps a shear stress of about 1 GPa, and aged them: it put a vacancy (neutral, and +2) or a proton at each O, or a hydride beside each metal atom, relaxed, undid that and relaxed again, and kept any form that was over 0.04 eV lower with no O–O or metal–metal bond. A wider search can still find lower ones. A sputtered or ALD film isn't made so, and its structure may differ.", "known_errors": "At 14 sites of seven such defects in two compositions, r²SCAN's search was repeated with about twice the starts and paths. Two, of F and Cl in an O's place, found lower starts and hadn't ended. Of the others' 14 lowest barriers, eight stayed within 0.05 eV, and six fell, by 3 to 23%, so a lower hop is often missed. Converged again in cells four times as large, in r²SCAN at the lower cutoff, 13 barriers moved by 0.06 eV (root mean square; 4% of their mean), and one of them by about 20%. Another, which moves 26 atoms, didn't converge there. At the same structures, 94 r²SCAN barriers, none of them O₂'s, differed in VASP by 0.05 eV (root mean square; 4% of their mean), and the oxide ion's by 9%. Against the RPA at the same structures, 131 barriers of F, Cl, N₂ and the oxide ion differed by 8% in r²SCAN, 4% in HSE06, 5% in DD-PBE0 and 14% in HISS (root mean squares, over their mean of 1.3 eV). These defects' prefactors weren't tested, and nor was the harmonic approximation.", "lab_check": "We know of no measured barrier or rate that is surely this defect's, so these values are unchecked.", "cell": {"atoms": "In60 Zn12 O102", "side_Å": 13.24, "film's_density_g/cm³": 6.63}, "site": "cell 5, site 113, an O that was chosen at random, apart from its cell's others, though its defect then led to a lower form of the cell", "charges": [{"charge": "−1", "start": {"it_is": "a chloride ion", "its_anions": [{"atom": "Cl", "its_metals_(and_how_many_O_each_has)": "In at 2.57 Å (4 O), Zn at 2.83 Å (4 O), In at 2.99 Å (6 O)", "Bader_charge_e": -0.7}]}, "search": "21 relaxations at neighbouring places, 39 NEBs and 8 saddles, some of which may be the same", "hops": [{"hop": "Cl moves to another place", "its_move_Å": 2.87, "its_metals": {"kept": "In", "lost": "InZn", "gained": "In3"}, "saddles_on_the_way": 2, "film's_change": {"furthest_move": "Cl by 2.87 Å", "move_over_0.5_Å": "1 Cl, 12 O and 4 In", "bonds_broken": "9 In–O and 1 Zn–O", "bonds_made": "12 In–O and 1 Zn–O"}, "saddle": {"its_unstable_mode_moves_most": "Cl", "its_anions": [{"atom": "Cl", "its_metals_(and_how_many_O_each_has)": "In at 2.57 Å (4 O), In at 2.70 Å (5 O), Zn at 2.85 Å (4 O)", "Bader_charge_e": -0.68}], "atoms_within_3.5_Å_of_the_moving_Cl_xyz": "Cl 0.00 0.00 0.00; In -1.36 1.01 -1.93; In 0.79 -2.55 -0.44; O 2.44 -1.36 0.32; O 0.40 2.11 -1.85; Zn 1.78 -0.77 2.08; O -1.15 -2.70 0.43; O -2.82 0.07 1.22; In 3.08 0.64 -0.15; O 2.33 1.10 1.85; O -2.62 -0.62 -1.78; O -0.16 3.16 1.19", "imaginary_wavenumber_cm⁻¹": 65}, "end": {"it_is": "a chloride ion", "its_anions": [{"atom": "Cl", "its_metals_(and_how_many_O_each_has)": "In at 2.56 Å (4 O), In at 2.62 Å (5 O), In at 2.79 Å (5 O), In at 2.96 Å (5 O)", "Bader_charge_e": -0.66}]}, "end_over_the_start_eV": {"r²SCAN": 1.79, "HSE06": 1.81, "DD-PBE0": 1.81, "HISS": 1.82, "HSE06, relaxed": 1.79}, "barrier_eV": {"r²SCAN": 2.13, "HSE06": 2.11, "DD-PBE0": 2.11, "HISS": 2.09, "HSE06, relaxed": 2.09}, "barrier's_range_across_methods": {"eV": 0.05, "percent_of_their_mean": 2}, "zero-point_change_eV": -0.01, "rates": {"100 °C": {"prefactor_THz": 5.1, "log10_of_the_rate_per_second": {"r²SCAN": -16.1, "HSE06": -15.8, "DD-PBE0": -15.8, "HISS": -15.5, "HSE06, relaxed": -15.6}, "range_in_decades": 0.6}, "250 °C": {"prefactor_THz": 5.5, "log10_of_the_rate_per_second": {"r²SCAN": -7.8, "HSE06": -7.6, "DD-PBE0": -7.6, "HISS": -7.4, "HSE06, relaxed": -7.4}, "range_in_decades": 0.4}, "400 °C": {"prefactor_THz": 5.7, "log10_of_the_rate_per_second": {"r²SCAN": -3.2, "HSE06": -3.0, "DD-PBE0": -3.1, "HISS": -2.9, "HSE06, relaxed": -2.9}, "range_in_decades": 0.3}}, "notes": ["Much of the cell rearranges on the way, so its barrier and prefactor may depend strongly on the cell's size."]}, {"hop": "Cl moves to another place", "its_move_Å": 4.03, "its_metals": {"kept": "none", "lost": "In2Zn", "gained": "In2Zn"}, "saddles_on_the_way": 1, "film's_change": {"furthest_move": "Cl by 4.03 Å", "move_over_0.5_Å": "1 Cl, 2 O and 1 Zn", "bonds_broken": "2 In–O and 1 Zn–O", "bonds_made": "2 In–O and 1 Zn–O"}, "saddle": {"its_unstable_mode_moves_most": "Cl", "its_anions": [{"atom": "Cl", "its_metals_(and_how_many_O_each_has)": "In at 2.39 Å (5 O), In at 2.47 Å (4 O), Zn at 2.69 Å (4 O), In at 2.72 Å (5 O)", "Bader_charge_e": -0.66}], "atoms_within_3.5_Å_of_the_moving_Cl_xyz": "Cl 0.00 0.00 0.00; In 0.86 1.75 -1.39; In 0.09 -1.62 1.87; O -0.76 -2.54 0.29; Zn -1.69 1.28 1.65; In -2.27 -1.32 -0.70; O 2.49 1.41 -0.02; O -2.83 0.31 0.37; O 1.84 -0.56 2.23; O -1.24 2.02 -1.75; O 0.76 0.41 -2.91; O -0.06 1.98 2.61; O -1.72 -1.02 2.81; O 0.41 3.45 -0.21", "imaginary_wavenumber_cm⁻¹": 90}, "end": {"it_is": "a chloride ion", "its_anions": [{"atom": "Cl", "its_metals_(and_how_many_O_each_has)": "Zn at 2.26 Å (4 O), In at 2.54 Å (4 O), In at 2.56 Å (4 O)", "Bader_charge_e": -0.64}]}, "end_over_the_start_eV": {"r²SCAN": 1.94, "HSE06": 1.88, "DD-PBE0": 1.89, "HISS": 1.92, "HSE06, relaxed": 1.83}, "barrier_eV": {"r²SCAN": 2.83, "HSE06": 2.65, "DD-PBE0": 2.67, "HISS": 2.6, "HSE06, relaxed": 2.66}, "barrier's_range_across_methods": {"eV": 0.23, "percent_of_their_mean": 8}, "zero-point_change_eV": 0.02, "rates": {"100 °C": {"prefactor_THz": 3.1, "log10_of_the_rate_per_second": {"r²SCAN": -25.7, "HSE06": -23.3, "DD-PBE0": -23.6, "HISS": -22.7, "HSE06, relaxed": -23.4}, "range_in_decades": 3.1}, "250 °C": {"prefactor_THz": 3.8, "log10_of_the_rate_per_second": {"r²SCAN": -14.7, "HSE06": -12.9, "DD-PBE0": -13.1, "HISS": -12.5, "HSE06, relaxed": -13.0}, "range_in_decades": 2.2}, "400 °C": {"prefactor_THz": 4.2, "log10_of_the_rate_per_second": {"r²SCAN": -8.6, "HSE06": -7.2, "DD-PBE0": -7.4, "HISS": -6.9, "HSE06, relaxed": -7.3}, "range_in_decades": 1.7}}}], "barriers_of_the_other_hops_that_were_found,_in_r²SCAN_at_the_lower_cutoff_eV": [3.1]}], "note_on_the_runs": "A run of rough relaxations has up to four, with the time of all and the steps of the longest.", "run_times": ["rough r²SCAN relaxations of a search, in our DFT code, 18 runs (175 atoms): 122 to 2,460 s each on 4 vCPUs (AMD EPYC, Intel Xeon).", "rough r²SCAN bands, with their saddles and descents, in our DFT code, 103 runs (175 atoms): 174 to 7,733 s each on 4 vCPUs (AMD EPYC, Intel Xeon).", "r²SCAN saddle search and single point, in our DFT code, 2 runs (175 atoms): 248 to 385 s each on 8 vCPUs (AMD EPYC).", "single points in HSE06, DD-PBE0, HISS, with the search for lower states, in our DFT code, 4 runs (175 atoms): 40 to 49 s each on one H100.", "HSE06 saddle search and single point, in our DFT code, 2 runs (175 atoms): 32 s each on one H100.", "r²SCAN relaxation and single point, in our DFT code, 2 runs (175 atoms): 185 to 982 s each on 8 vCPUs (AMD EPYC, Intel Xeon).", "HSE06 relaxation and single point, in our DFT code, 2 runs (175 atoms): 22 to 25 s each on one H100.", "the whole cell's rough r²SCAN force constants, by finite differences, in our DFT code, 3 runs (175 atoms): 210 to 249 s each on one H100."]}